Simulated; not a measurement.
{"formula": "LaNiAgSi2", "space_group": "P4/nmm", "property": "plasma frequency and Fermi velocity", "method": {"name": "r²SCAN", "program": "The DFT code and BoltzTraP2 26.3.1", "known_error": "In our tests on 28 metals, its plasma frequencies missed the measured ones by 13% in the median and were mostly too high, most of all in the magnets Fe and FeSn, at 1.7 and 2.6 times the measured."}, "notes": ["BoltzTraP2 interpolated the bands from 720 irreducible k-points. The sums over the Fermi surface are at 300 K, without spin–orbit coupling. The plasma frequency is Drude's, unscreened. All electrons are taken to have one mean free path λ, which isn't calculated. Correlations that make electrons heavier are left out."], "structure": {"origin_choice": 2, "cell": {"a": 4.202, "c": 10.065}, "sites": [["La", "2c", 0.25, 0.25, 0.266], ["Ni", "2c", 0.25, 0.25, 0.6084], ["Ag", "2a", 0.75, 0.25, 0], ["Si", "2b", 0.75, 0.25, 0.5], ["Si", "2c", 0.25, 0.25, 0.8403]], "relaxed_in": "r²SCAN", "starting_structure": "a guess, made by putting other elements into a known structure and scaling its cell"}, "values": {"plasma_frequency_eV": 4.5, "rms_fermi_velocity_1e5_m_per_s": 6.47, "resistivity_times_mean_free_path_1e-16_ohm_m2": 16.2, "lowest_plasma_frequency_eV": 2.84, "highest_plasma_frequency_eV": 5.13, "resistivity_times_mean_free_path_along_best_axis_1e-16_ohm_m2": 12.5, "resistivity_times_mean_free_path_along_worst_axis_1e-16_ohm_m2": 39.9}, "ground_state": {"method": "r²SCAN", "program": "dft", "energy_above_hull_meV_per_atom": 17, "magnetic_order": "none"}, "notes_on_the_results": {"notes": ["The plasma frequency is 5.13 eV in the ab plane and 2.84 along c, with a root mean square of 4.50. On their own k-mesh, these sums have 0.33 states per eV and atom at the Fermi level.", "The resistivity times λ is 12.5 × 10⁻¹⁶ Ω m² in the ab plane and 39.9 along c, with a harmonic mean of 16.2."]}, "run_times": {"this_property": ["r²SCAN single point with band energies (10 atoms, 256 k-points, bands at 50 k-points): 17 s on 4 vCPUs (AMD EPYC).", "r²SCAN single point with band energies, 6 runs (10 atoms, 256 k-points): from 5 s (bands at 126 k-points) to 17 s (bands at 320 k-points) on 16 vCPUs, summing to 76 s.", "BoltzTraP2, band interpolation and Boltzmann transport, 4 runs (10 atoms): from 4 s (5 bands, 50 irreducible k-points) to 8 s (6 bands, 720 irreducible k-points) on 4 vCPUs (Intel Xeon), summing to 22 s.", "Together these used 23 vCPU-minutes."]}}